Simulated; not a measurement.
{"series": "Two layers of InSe, parallel", "what_changes": "the vertical field", "about": "These values are gathered from the members' own records, and the series may have further members that aren't given here. A pair of members is compared in the methods that have both. The methods disagree on it if two put it in opposite orders, each by more than any stated margin, and it's otherwise too close to tell if one is within that margin. Signs are counted likewise. A percentage is null where the mean size is within the margin. Agreement between methods doesn't show that they're right.", "quantities": [{"quantity": "the gap in the first hollow (AbbA BccB), in eV", "methods_and_checks": ["Plane-wave PAW DFT in VASP, for free-standing layers with static nuclei, each in its method's own structure. Any values in HSE06 or the RPA are instead single points on the r²SCAN+rVV10 structures. Each layer's type of structure is assumed, and it may never have been made in that form. A stacking's letters are its planes' sites from the bottom, with capitals for the anions and a space between layers. A step is the electrostatic potential in the vacuum above less that below. The response to a field wasn't checked against measurements. The atoms are held."], "members": [{"member": "−2 V/nm", "r²SCAN+rVV10": 1.475, "LDA": 1.046, "HSE06": 1.813}, {"member": "−1 V/nm", "r²SCAN+rVV10": 1.512, "LDA": 1.06}, {"member": "−0.4 V/nm", "r²SCAN+rVV10": 1.524, "LDA": 1.066}, {"member": "0 V/nm", "r²SCAN+rVV10": 1.527, "LDA": 1.067, "HSE06": 1.869}, {"member": "+0.4 V/nm", "r²SCAN+rVV10": 1.526, "LDA": 1.067}, {"member": "+1 V/nm", "r²SCAN+rVV10": 1.518, "LDA": 1.065}, {"member": "+2 V/nm", "r²SCAN+rVV10": 1.485, "LDA": 1.055, "HSE06": 1.824}], "agreement": {"margin": 0.003, "all methods": {"on_each_member's_sign": {"agree": 7, "disagree": 0}, "on_each_pair's_order": {"agree": 15, "disagree": 0, "too_close_to_tell": 6}}, "LDA against r²SCAN+rVV10": {"on_each_member's_sign": {"agree": 7, "disagree": 0}, "on_each_pair's_order": {"agree": 15, "disagree": 0, "too_close_to_tell": 6}, "mean_difference": -0.449, "mean_absolute_difference_as_percent_of_the_mean_size": 29.7, "mean_absolute_difference_in_changes_between_members_as_percent_of_their_mean_size": 62.8}, "HSE06 against r²SCAN+rVV10": {"on_each_member's_sign": {"agree": 3, "disagree": 0}, "on_each_pair's_order": {"agree": 3, "disagree": 0}, "mean_difference": 0.34, "mean_absolute_difference_as_percent_of_the_mean_size": 22.7, "mean_absolute_difference_in_changes_between_members_as_percent_of_their_mean_size": 7.7}}}, {"quantity": "the energy of the bridge over the first hollow (AbbA BccB), in meV per cell"}]}